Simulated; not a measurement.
{"property": "nucleation of a metal on a surface: a small cluster, flat against heaped", "metal": "Rh", "atoms": 4, "substrate": "α-cristobalite SiO₂(101) with 4.9 Cl per nm²", "series": ["Rh clusters on α-cristobalite SiO₂(101) with 4.9 Cl per nm², by the number of atoms", "Clusters of 4 atoms on α-cristobalite SiO₂(101) with 4.9 Cl per nm², by the metal", "Clusters of 4 Rh atoms, by the substrate"], "slab": "The slab was cut from the bulk crystal, with two sheets of tetrahedra. Its lowest layers are held at the bulk's places, and their cut bonds are capped with H. Its top was annealed with the learned potential PET-MAD-S 1.6, and r²SCAN+rVV10 then chose among several forms. Its cell has 104 atoms.", "method": "Plane-wave PAW DFT, with a dipole correction, a 2×2 k-mesh and 0.03 eV of Gaussian smearing, from which the energies are extrapolated to none. r²SCAN+rVV10 (cutoff 570 eV) chose the structures. PBEsol (510 eV) and rev-vdW-DF2 (510 eV) relaxed those again wherever they give a value, with no wider search. All are on r²SCAN+rVV10's lattice. HSE06+D3(BJ) (510 eV) gives single points on r²SCAN+rVV10's structures. In the DFT code each final energy had a search for lower electronic states with collinear spins, which doesn't try every magnetic order. There is no spin–orbit, zero-point or thermal term, and no vibrations were calculated. The free atom is in each method's lowest state, which needn't be the real atom's.", "search": "The learned potentials PET-MAD-S v1.6.0 and PET-OMat-S v1.0.0 (with D3) and a third one relaxed 470 random, grown and altered starts, and any that split or came within 4.3 Å of its periodic image was dropped. r²SCAN+rVV10 at 450 eV on a 1×1 k-mesh shifted off Γ began to relax 22 of their low structures, and went on with 12, of which 2 had the full settings. A potential also chose some of the relaxations' steps, but every structure here ends on DFT's own forces (at most 0.06 eV/Å, or 0.08 in the other relaxed methods).", "definitions": "A cluster is heaped if an atom sits on top of others, or stands over 1.2 Å above one and clearly further from the slab, so an upright one counts. Any other is called flat, and can be tilted, puckered or even three-dimensional. Either may be a saddle. One under which a bond of the slab has parted counts apart, as reacted. Reactions, alloying and defects weren't searched for. But for their difference, the energies are of the lower of flat and heaped, and a positive binding is a gain.", "known_errors": "This method missed our own marks against measurements. In r²SCAN+rVV10, dimers' binding on metals had a median error of 47% (0.09 eV; always guessing the measured median gives 34%), too strong in 6 of 14, with the right sign in 10 of 11 changes over 0.1 eV. Lone atoms' binding, nearly all on metals, had a median error of 26% (0.53 eV; always guessing the measured median gives 15%), too strong in 21 of 26, with the right sign in 48 of 62 changes over 0.1 eV. Whether the flat cluster of six is the lower gave the observed wetting in 50 of 59 pairs, and wrongly said 'wets' in 9 and 'does not wet' in 0, while guessing that metals alone are wetted gets 50. No nitride, silica or passivated face was among these. A search of twice the effort from another seed, on 25 random pairs of this sort, ended over 0.1 eV lower for 8 of 129 structures and as much higher for 1 (by at most 1.2 eV, or 11% of that one's binding against free atoms). It found 6 forms that the first hadn't, and missed 3. With a denser mesh (and a metal one layer thicker) or a wider sheet, the binding per atom of 12 clusters of four against free atoms moved by at most 0.09 eV (2%). Heaped less flat moved by at most 0.11 eV (10% of its mean size), but for one case whose new search missed the lowest heap, by 2.0 eV.", "doubts": ["Some of these results are doubtful; see the notes after them."], "energies_eV": {"binding per atom, against lone adatoms": {"r²SCAN+rVV10": 1.38, "PBEsol": 1.38, "rev-vdW-DF2": 1.56, "HSE06+D3(BJ)": 1.04}, "binding of the last atom, against a lone adatom": {"r²SCAN+rVV10": 2.95, "PBEsol": 3.35, "rev-vdW-DF2": 3.25}, "energy per atom over the bulk metal": {"r²SCAN+rVV10": 2.96, "PBEsol": 3.04, "rev-vdW-DF2": 2.89}, "binding per atom, against free atoms": {"r²SCAN+rVV10": 2.82, "PBEsol": 3.64, "rev-vdW-DF2": 3.22, "HSE06+D3(BJ)": 2.27}, "binding against two clusters, of 2 and 2 atoms": {"r²SCAN+rVV10": 3.61, "PBEsol": 3.96, "rev-vdW-DF2": 4.03, "HSE06+D3(BJ)": 2.88}}, "agreement_on_the_sign": {"binding per atom, against lone adatoms": "all 4 methods agree"}, "forms_not_found": {"flat": "Of the flat structures that r²SCAN+rVV10 followed, 2 became heaped and 7 reacted with the surface."}, "reacted_over_the_lowest_intact_in_r²SCAN+rVV10_eV": -2.65, "structures_in_r²SCAN+rVV10": {"surface_cell_ang": [[12.86, 0.0], [-2.05, 12.69]], "heaped": {"shape": "three-dimensional", "raised_atoms": 1, "distances_between_neighbours_ang": [2.4, 2.41, 2.41, 2.44, 2.46, 2.55], "each_atom's_nearest_in_the_slab_ang": ["Si 2.38, O 2.40, Cl 2.48", "Cl 3.89", "Cl 2.46", "Cl 2.55, O 2.56"], "heights_over_the_clean_slab's_highest_atom_but_H_ang": [0.26, 2.27, 0.99, 0.22], "largest_move_of_a_slab_atom_but_H_ang": 0.53, "bader_charge_e": 0.05, "atoms'_Hirshfeld_moments_muB": [0.0, 0.1, -0.2, 0.1], "moment_of_the_cell_muB": 0.0, "highest_filled_and_lowest_empty_level_on_the_mesh_from_the_vacuum_eV": [-4.3, -3.57], "binding_within_the_cluster_lifted_off_and_frozen_eV": 9.22, "binding_of_that_frozen_cluster_to_the_slab_eV": 2.08, "distance_to_its_periodic_image_ang": 10.6, "atoms_from_its_middle_ang": ["Rh 0.74 -1.17 -0.67", "Rh -0.38 -0.45 1.34", "Rh 0.90 1.18 0.05", "Rh -1.25 0.43 -0.72"], "nearest_slab_atoms_ang": ["Si 0.24 -2.36 -2.67", "O 1.70 -1.59 -2.83", "Cl 1.86 2.88 -1.44", "Cl 0.16 -3.57 -0.92", "Cl -3.78 0.11 -0.94", "O -2.12 1.63 -2.80", "Si -3.47 0.75 -2.86", "O -1.07 -1.60 -3.28"]}, "reacted": {"shape": "planar", "distances_between_neighbours_ang": [2.37, 2.46, 2.53], "each_atom's_nearest_in_the_slab_ang": ["Si 2.26, Cl 2.26, Cl 2.47", "Si 2.24, Cl 2.33", "Si 2.28, Cl 2.42, Cl 2.46", "Cl 2.33, Cl 2.36, Cl 2.52"], "heights_over_the_clean_slab's_highest_atom_but_H_ang": [-0.29, -0.11, -0.13, 0.39], "slab_bonds_parted": {"Cl–Si": 3}, "largest_move_of_a_slab_atom_but_H_ang": 1.91, "bader_charge_e": -0.27, "atoms'_Hirshfeld_moments_muB": [0.0, 0.0, 0.3, 1.4], "moment_of_the_cell_muB": 2.0, "highest_filled_and_lowest_empty_level_on_the_mesh_from_the_vacuum_eV": [-5.49, -4.87], "distance_to_its_periodic_image_ang": 8.8, "atoms_from_its_middle_ang": ["Rh 1.98 -2.12 -0.25", "Rh 1.18 0.28 -0.08", "Rh -1.24 -0.18 -0.10", "Rh -1.93 2.03 0.43"], "nearest_slab_atoms_ang": ["Si 1.60 1.54 -1.88", "Si 1.63 -3.08 -2.27", "Cl -0.20 -2.34 0.28", "Si -2.07 -0.10 -2.22", "Cl 0.37 2.21 0.94", "Cl -3.50 0.32 0.73", "Cl 4.45 -2.10 -0.18", "Cl -2.40 4.47 0.08", "O -1.27 -1.36 -2.85", "O 1.78 0.57 -3.19", "O 2.17 -2.07 -3.44", "O 2.51 -4.46 -2.45", "O 0.39 2.57 -2.29", "O 2.94 2.49 -1.80", "O -1.73 1.19 -3.16", "O 0.12 -3.56 -2.70"]}}, "states_in_HSE06+D3(BJ)": {"heaped": {"moment_of_the_cell_muB": 0.0, "highest_filled_and_lowest_empty_level_on_the_mesh_from_the_vacuum_eV": [-4.9, -3.02]}, "clean slab": {"band_edges_from_the_vacuum_on_a_2x2_mesh_through_Gamma_eV": [-9.26, -1.52]}}, "lone_adatom": {"binding_against_the_free_atom_eV": {"r²SCAN+rVV10": 1.44, "PBEsol": 2.26, "rev-vdW-DF2": 1.66, "HSE06+D3(BJ)": 1.23}, "in_r²SCAN+rVV10": {"each_atom's_nearest_in_the_slab_ang": ["Cl 2.34, Cl 2.41, Cl 2.51"], "heights_over_the_clean_slab's_highest_atom_but_H_ang": [-0.36], "largest_move_of_a_slab_atom_but_H_ang": 0.4, "bader_charge_e": 0.07, "atoms'_Hirshfeld_moments_muB": [0.9], "moment_of_the_cell_muB": 1.0, "highest_filled_and_lowest_empty_level_on_the_mesh_from_the_vacuum_eV": [-4.05, -2.74]}}, "free_atom's_unpaired_electrons": {"r²SCAN+rVV10": 3.0, "PBEsol": 3.0, "rev-vdW-DF2": 3.0, "HSE06+D3(BJ)": 3.0}, "bulk_metal_cohesive_energy_eV": {"r²SCAN+rVV10": 5.79, "PBEsol": 6.67, "rev-vdW-DF2": 6.11}, "clean_slab_in_r²SCAN+rVV10": {"band_edges_from_the_vacuum_on_a_2x2_mesh_through_Gamma_eV": [-8.56, -1.8]}, "other_runs": "Those of the lone adatom, the clean slab and the other references are in this pair's record of two atoms, and each smaller cluster's in its own.", "notes_on_the_results": {"doubts": ["With 1, 2, 3 and 4 Rh a reacted structure lies lower in r²SCAN+rVV10, so the intact ones that the energies use are only metastable."]}, "run_times": ["relaxations with a learned potential, and not DFT, 5 runs (108 atoms): 1 to 27 s each on one shared H100.", "search for a cluster's structures on the learned potential PET-MAD-S v1.6.0 (108 atoms): 767 s on 8 vCPUs (AMD EPYC).", "search for a cluster's structures on the learned potential PET-OMat-S v1.0.0 (108 atoms): 526 s on 8 vCPUs (Intel Xeon).", "r²SCAN+rVV10 points of a first look at a cluster, in the DFT code, 10 runs (108 atoms): 315 to 878 s each on 8 vCPUs (AMD EPYC 9755, Intel Xeon).", "r²SCAN+rVV10 points of a first look at a cluster (first steps chosen on PET-OMat-S v1.0.0, corrected to them), in the DFT code, 6 runs (108 atoms): 349 to 1,176 s each on 8 vCPUs (AMD EPYC, AMD EPYC 9755, Intel Xeon).", "r²SCAN+rVV10 points of a first look at a cluster (first steps chosen on PET-MAD-S v1.6.0, corrected to them), in the DFT code, 6 runs (108 atoms): 337 to 516 s each on 8 vCPUs (AMD EPYC 9755, Intel Xeon).", "r²SCAN+rVV10 points that relax a cluster (first steps chosen on PET-MAD-S v1.6.0, corrected to them), in the DFT code, 3 runs (108 atoms): 208 to 3,792 s each on 8 vCPUs (AMD EPYC 9755, Intel Xeon).", "r²SCAN+rVV10 points that relax a cluster, in the DFT code, 6 runs (108 atoms): 358 to 3,116 s each on 8 vCPUs (AMD EPYC, AMD EPYC 9755, Intel Xeon).", "r²SCAN+rVV10 points that relax a cluster (first steps chosen on PET-OMat-S v1.0.0, corrected to them), in the DFT code, 3 runs (108 atoms): 779 to 1,863 s each on 8 vCPUs (Intel Xeon).", "r²SCAN+rVV10 points that relax a cluster, with the search for lower states (first steps chosen on PET-OMat-S v1.0.0, corrected to them), in the DFT code (108 atoms): 1,504 s on 16 vCPUs (Intel Xeon).", "r²SCAN+rVV10 points that relax a cluster, with the search for lower states, in the DFT code (108 atoms): 772 s on 16 vCPUs (Intel Xeon).", "PBEsol points that relax a cluster, with the search for lower states (first steps chosen on PET-OMat-S v1.0.0, corrected to them), in the DFT code (108 atoms): 406 s on 16 vCPUs (AMD EPYC 9755).", "rev-vdW-DF2 points that relax a cluster, with the search for lower states (first steps chosen on PET-OMat-S v1.0.0, corrected to them), in the DFT code (108 atoms): 766 s on 16 vCPUs (Intel Xeon).", "HSE06+D3(BJ) single point of a cluster on its slab, with the search for lower states, in the DFT code (108 atoms): 192 s on one H100.", "r²SCAN+rVV10 single points of a cluster lifted off its slab, with the search for lower states, in the DFT code (4 atoms): 603 s on 8 vCPUs (AMD EPYC)."]}